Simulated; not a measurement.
{"formula": "Ac2CuP2O", "space_group": "C2/m", "property": "effective masses", "method": {"name": "r²SCAN without spin–orbit coupling or phonons, as the bare bands' conductivity masses, averaged over each edge's carriers at 300 K", "program": "The DFT code and BoltzTraP2 26.3.1"}, "notes": ["A carrier's mass is the harmonic mean over directions.", "The distance to the next band is the least at one k-point, among the states within 0.1 eV of the edge.", "Coordinates of k are in the reciprocal axes of the conventional cell.", "The remaining notes are on the crystal's structure and ground state.", "r²SCAN puts Cu's and Ag's filled d levels too high, so such a compound's gap is typically 0.6 to 1.1 eV too narrow, and can close."], "caution": "Some of these results are doubtful; see the notes after them.", "values": {"electron_mass_mₑ": 0.39, "electron_masses_by_direction_mₑ": {"at 3° from a": 0.22, "along b": 0.45, "at 3° from the normal to the ab plane": 1.1}, "electron_density_of_states_mass_mₑ": 0.71, "effective_density_of_conduction_states_at_300_K_per_cm3": 1.5e+19, "conduction_bottom_at": "near k = (0.36, 0, −0.43)", "distance_to_the_next_conduction_band_eV": 0.68, "hole_mass_mₑ": 0.57, "hole_masses_by_direction_mₑ": {"along b": 0.24, "at 2° from [10−1]": 1.1, "at 22° from the normal to the ab plane": 8.1}, "hole_density_of_states_mass_mₑ": 1.6, "effective_density_of_valence_states_at_300_K_per_cm3": 4.9e+19, "valence_top_at": "near k = (0.25, 0, 0.08)", "distance_to_the_next_valence_band_eV": 0.4}, "structure": {"cell": {"a": 15.613, "b": 4.236, "c": 10.321, "beta": 128.99}, "sites": [["Ac", "4i", 0.1265, 0, 0.4496], ["Ac", "4i", 0.1733, 0, 0.1118], ["Cu", "4i", 0.4073, 0, 0.1937], ["P", "4i", 0.1414, 0, 0.7727], ["P", "4i", 0.4686, 0, 0.8671], ["O", "4i", 0.2754, 0, 0.4212]], "relaxed_in": "r²SCAN", "starting_structure": "a guess, made by putting other elements into another crystal's structure, and relaxing or resizing it with learned potentials"}, "ground_state": {"method": "r²SCAN", "program": "dft", "energy_above_hull_meV_per_atom": 0, "magnetic_order": "none"}, "notes_on_the_results": {"notes": ["The gap of these bands, 0.15 eV, is well under HSE06's with spin–orbit coupling, 0.48, so a light band's mass is probably too light."], "on_the_method": {"known_error": "These bands' gap is far from HSE06's, which our tests don't cover, and a light band's mass can then be off by a factor of two or more."}}, "run_times": {"this_property": ["r²SCAN single point with band energies, 6 runs (12 atoms, 81 k-points): from 16 s (bands at 60 k-points) to 30 s (bands at 320 k-points) on 16 vCPUs (AMD EPYC), summing to 2.4 min.", "r²SCAN single point with band energies (12 atoms, 81 k-points, bands at 1 k-point): 42 s on 4 vCPUs (Intel Xeon).", "BoltzTraP2, band interpolation and Boltzmann transport (12 atoms, 3 bands, 699 irreducible k-points): 29 s on 4 vCPUs (AMD EPYC).", "Together these used 42 vCPU-minutes."]}}